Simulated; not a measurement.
{"formula": "Eu(BF4)Cl", "space_group": "Pmn2_1", "property": "Bader charges", "method": {"name": "r²SCAN, with Bader's analysis of the density", "program": "our DFT code", "known_error": "In our tests on over 100 crystals, our DFT code's and VASP's mean charges of an element differed by 0.01 e in the median, and by about 0.3 e at most, in perchlorates, where our DFT code's match a calculation with all the electrons."}, "notes": ["A Bader charge is not an oxidation state: in a salt it's usually smaller, and in an alloy it also counts how the atoms share the space.", "Our own script averages the atoms' charges, and gives any maximum of the density on a bond between two like atoms of a non-metal or metalloid to those atoms.", "The remaining notes are on the crystal's structure and ground state.", "r²SCAN can make the volume of a compound of divalent Eu 5% too small.", "r²SCAN puts europium's filled 4f states too high, so the real gap may be much wider than r²SCAN's.", "r²SCAN can choose the wrong magnetic order, or give one to a crystal that really has none."], "caution": "The crystal's structure or ground state is in some doubt; see the notes after the results.", "structure": {"cell": {"a": 5.097, "b": 8.903, "c": 4.412}, "sites": [["Eu", "2a", 0, 0.1985, 0], ["B", "2a", 0, 0.6289, 0.0827], ["Cl", "2a", 0, 0.973, 0.4977], ["F", "2a", 0, 0.4821, 0.9767], ["F", "2a", 0, 0.6341, 0.3973], ["F", "4b", 0.2274, 0.7045, 0.9793]], "relaxed_in": "r²SCAN", "starting_structure": "a guess, made by putting other elements into another crystal's structure, and relaxing or resizing it with learned potentials"}, "values": {"mean_charges_e": {"Eu": 1.69, "B": 2.52, "Cl": -0.78, "F": -0.86}, "mean_basin_volumes_Å3": {"Eu": 18.6, "B": 1.0, "Cl": 26.8, "F": 13.4}}, "ground_state": {"method": "r²SCAN", "program": "our DFT code", "energy_above_hull_meV_per_atom": 0, "magnetic_order": "ferromagnetic", "kind_of_order_is_decided_in_this_method": false}, "notes_on_the_results": {"notes": ["The remaining notes are on the crystal's structure and ground state.", "The magnetic order is undecided, since the lowest states are too close to rank with confidence.", "The gap depends on the order: in r²SCAN and on the same k-points, another state, with opposed spins and no net moment, has a gap that is 0.07 eV wider."]}, "run_times": {"this_property": ["Our DFT code, r²SCAN single point with Bader charges (14 atoms, 320 k-points, spin-polarised): 49 s on 16 vCPUs (Intel Xeon)."]}}